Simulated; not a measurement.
{"property": "segregation of a dopant, solute or vacancy to a planar fault", "host": "Nb", "host_structure": "bcc", "fault": "top of the slip by 1/2[1 -1 1] on (1 1 0)", "guest": "Fe on a site of Nb", "series": ["Guests on sites of Nb at the top of the slip by 1/2[1 -1 1] on (1 1 0) in bcc Nb"], "definition": "A segregation energy is that of the cell with the guest at a site, less that with it at the reference, 10.6 Å from the fault's middle. A negative one means that the fault binds the guest. The crystal has slipped by 0.50 of the vector, where its energy is highest, so a negative one lowers the barrier to slip.", "method": "r²SCAN, with plane waves and PAW, in a fixed periodic cell of 108 sites, in which the faults lie 21 Å apart and the guest 9.3 Å from its images. The learned potential PET-MAD, which knows no charge, relaxed 15 starts, with the guest or its neighbours pushed off each site. r²SCAN relaxed every atom, from each ideal site, keeping each start's symmetry, with each atomic plane's centre held sideways. The plane waves faded out smoothly about a cutoff of 510 eV, with Gaussian smearing of 0.2 eV, and energies are taken to zero width. It was relaxed on 4×3×1 k-points, and its energy is on 7×6×2 (generalised). The DFT code's search for lower electronic states ran on each final structure, on the coarser mesh, and included magnetic ones. PBEsol and RPBE repeated the main sites as single points on r²SCAN's structures, at 390 and 390 eV. The structures were scaled by 0.991 for PBEsol and 1.008 for RPBE, which brings the pure host to that functional's own volume. There is no spin–orbit coupling, and no vibration or temperature. Neighbours are listed out to 3.49 Å, or to 1.22 times the nearest one's distance if that is more.", "known_errors": "These segregation energies haven't been checked against measurements. Wider or longer cells, or denser k-meshes, moved the energies of ten substitutional solutes in nonmagnetic elemental metals by 0.005 eV (5%) on average, and at most by 0.02. Larger cells weren't tried in compounds. A search with three times the starts and no symmetry changed one of 13 cases drawn at random, none of them an interstitial, by over 0.01 eV. That was Ni in TiN, by 0.06, which can leave its site in several directions. A metal's expansion is an estimate, corrected by the finer mesh's stress and a guessed stiffness, and can differ by 0.05 Å from its relaxed structure's.", "doubts": ["Some of these results are doubtful; see the notes after them."], "segregation_energy_on_the_site_nearest_the_fault's_middle_eV": {"r2SCAN": 0.003, "PBEsol": 0.095, "RPBE": 0.056}, "agreement": "A method is within 0.01 of zero, so the sign is unsure. They span 0.092, or 179% of their mean size.", "sites": [{"height_ang": -1.25, "segregation_energy_eV": {"r2SCAN": 0.003, "PBEsol": 0.095, "RPBE": 0.056}, "r2SCAN": {"without_the_guest": {"neighbours_ang": "4 Nb at 2.861, 2 Nb at 2.868, 2 Nb at 2.882, 2 Nb at 3.304, 2 Nb at 3.310", "bader_charge_e": -0.02}, "neighbours_ang": "1 Nb at 2.663, 1 Nb at 2.669, 2 Nb at 2.718, 1 Nb at 2.839, 1 Nb at 2.849, 2 Nb at 2.859, 2 Nb at 3.210, 1 Nb at 3.313, 1 Nb at 3.319", "move_off_the_site_ang": 0.17, "bader_charge_e": -0.75, "moment_muB": 2.34, "segregation_on_the_coarser_mesh_eV": 0.0}}, {"height_ang": -3.6, "segregation_energy_eV": {"r2SCAN": 0.089, "PBEsol": 0.157, "RPBE": 0.116}, "r2SCAN": {"without_the_guest": {"neighbours_ang": "2 Nb at 2.846, 4 Nb at 2.861, 2 Nb at 2.868, 2 Nb at 3.291, 2 Nb at 3.304, 2 Nb at 3.310", "bader_charge_e": 0.02}, "neighbours_ang": "2 Nb at 2.780, 2 Nb at 2.800, 3 Nb at 2.815, 1 Nb at 2.819, 2 Nb at 3.272, 1 Nb at 3.292, 1 Nb at 3.298, 2 Nb at 3.309", "move_off_the_site_ang": 0.01, "bader_charge_e": -0.67, "moment_muB": 2.27, "segregation_on_the_coarser_mesh_eV": 0.097}}, {"height_ang": -5.91, "segregation_energy_eV": {"r2SCAN": 0.004}, "r2SCAN": {"without_the_guest": {"neighbours_ang": "2 Nb at 2.846, 6 Nb at 2.862, 2 Nb at 3.291, 4 Nb at 3.305", "bader_charge_e": 0.01}, "neighbours_ang": "2 Nb at 2.780, 4 Nb at 2.800, 2 Nb at 2.807, 2 Nb at 3.276, 3 Nb at 3.299, 1 Nb at 3.303", "move_off_the_site_ang": 0.0, "bader_charge_e": -0.73, "moment_muB": 2.14, "segregation_on_the_coarser_mesh_eV": 0.012}}, {"height_ang": -8.25, "segregation_energy_eV": {"r2SCAN": 0.001}, "r2SCAN": {"without_the_guest": {"neighbours_ang": "8 Nb at 2.862, 6 Nb at 3.305", "bader_charge_e": 0.0}, "neighbours_ang": "1 Nb at 2.789, 2 Nb at 2.796, 5 Nb at 2.801, 4 Nb at 3.294, 2 Nb at 3.300", "move_off_the_site_ang": 0.0, "bader_charge_e": -0.74, "moment_muB": 2.14, "segregation_on_the_coarser_mesh_eV": 0.007}}, {"height_ang": -10.59, "role": "the reference", "stands_at_eV": 0.0, "r2SCAN": {"without_the_guest": {"neighbours_ang": "8 Nb at 2.861, 6 Nb at 3.304", "bader_charge_e": 0.0}, "neighbours_ang": "4 Nb at 2.792, 4 Nb at 2.803, 4 Nb at 3.292, 2 Nb at 3.301", "move_off_the_site_ang": 0.0, "bader_charge_e": -0.74, "moment_muB": 2.13}}], "change_in_the_fault's_energy_for_each_percent_of_those_sites_mJ_per_m2": {"about": "It's an estimate for dilute guests spread at random, with no segregation. One part sums the energies on the 6 atomic planes of Nb nearest the fault, and is uncertain by about 0.6, from the reference alone. The other is from the fault's own stress, as each per cent changes the lattice by −0.122%, taken as alike along all axes.", "r2SCAN": 1.7, "its_parts": {"from_the_sites": 4.0, "from_the_lattice": -2.3}}, "relaxation_volume_at_the_reference_from_the_cell's_pressure_r2SCAN_ang3": -6.7, "clean_fault_r2SCAN": {"energy_mJ_per_m2": 670, "expansion_along_the_normal_ang": 0.15, "volume_for_each_site_ang3": 18.16}, "perfect_crystal_r2SCAN": {"space_group": "Im-3m (229)", "unstrained_cell_to_which_the_indices_refer": {"a_ang": 3.304, "b_ang": 3.304, "c_ang": 3.304, "alpha": 90.0, "beta": 90.0, "gamma": 90.0}, "bulk_modulus_at_fixed_shape_and_sites_GPa": 174}, "structures_r2SCAN": {"about": "The atoms are those nearest the guest, in Å from it, with z along the fault's normal.", "cell_ang": [[7.629, -5.395, 0.0], [1.907, 10.79, 0.0], [-1.431, 0.0, 21.181]], "at_a_height_of_-1.25_ang": ["Fe 0.000 0.000 0.000", "Nb 0.873 -2.510 0.165", "Nb -0.882 2.514 0.165", "Nb 0.966 1.318 -2.171", "Nb -0.977 -1.316 -2.168", "Nb 2.836 0.004 0.121", "Nb -2.847 -0.008 0.121", "Nb 1.354 0.018 2.517", "Nb -1.364 -0.018 2.514", "Nb 1.910 -1.359 -2.192", "Nb -1.912 1.356 -2.194", "Nb 1.920 2.693 0.187", "Nb -1.938 -2.688 0.187", "Nb 0.444 2.769 2.676", "Nb -0.462 -2.777 2.674", "Nb 2.372 -2.720 2.607", "Nb -2.387 2.732 2.609", "Nb -0.003 -0.001 -4.514", "Nb -0.034 -4.023 -2.152", "Nb 0.012 4.031 -2.157", "Nb 3.830 1.346 -2.153", "Nb -3.850 -1.339 -2.148", "Nb -3.816 2.695 0.144", "Nb -4.250 -0.009 2.636", "Nb 3.321 2.692 2.691", "Nb -3.339 -2.683 2.688", "Nb 0.478 -1.345 4.944", "Nb -0.496 1.346 4.945"], "at_the_reference": ["Fe 0.000 0.000 0.000", "Nb 0.933 1.320 -2.274", "Nb -0.933 -1.320 2.274", "Nb 0.937 1.319 2.277", "Nb -0.937 -1.319 -2.277", "Nb 2.802 -0.001 -0.001", "Nb -2.802 0.001 0.001", "Nb -0.933 2.643 0.000", "Nb 0.933 -2.643 0.000", "Nb -1.905 1.349 2.319", "Nb 1.905 -1.349 -2.319", "Nb -1.907 1.348 -2.321", "Nb 1.907 -1.348 2.321", "Nb 1.907 2.694 0.000", "Nb -1.907 -2.694 0.000", "Nb 0.000 0.001 -4.656", "Nb 0.000 -0.001 4.656", "Nb -0.002 4.044 2.319", "Nb -0.001 4.044 -2.320", "Nb 0.001 -4.044 2.320", "Nb 0.002 -4.044 -2.319", "Nb 3.814 1.347 2.320", "Nb -3.814 -1.347 -2.320", "Nb 3.816 1.347 -2.319", "Nb -3.816 -1.347 2.319", "Nb 3.815 -2.697 0.000"]}, "notes_on_the_results": {"doubts": ["In PBEsol the largest moments at the main sites are 0, 0 and 0 μB, unlike r²SCAN's, so its energies are of another magnetic state.", "In RPBE the largest moments at the main sites are 1.18, 1.51 and 1.48 μB, unlike r²SCAN's, so its energies are of another magnetic state."]}, "run_times": ["r²SCAN relaxation of the perfect crystal, in the DFT code (1 atoms): 10 s on 8 vCPUs (AMD EPYC).", "r²SCAN single points of the perfect crystal, in the DFT code (9 atoms): 92 s on 8 vCPUs (AMD EPYC).", "r²SCAN relaxations and single points along a slip, in the DFT code (9 atoms): 544 s on 16 vCPUs (AMD EPYC).", "a search of a guest's sites and forms on the learned potential PET-MAD (108 atoms): 37 s on 16 vCPUs (AMD EPYC).", "r²SCAN runs of the wide cell without a guest, in the DFT code, 2 runs (108 atoms): 439 to 702 s each on 16 vCPUs (AMD EPYC, Intel Xeon).", "r²SCAN relaxation and single point of a guest at one site, in the DFT code, 5 runs (108 atoms): 81 to 109 s each on one H100.", "PBEsol search for the perfect crystal's volume, in the DFT code (1 atoms): 4 s on 8 vCPUs (AMD EPYC).", "PBEsol single points on r²SCAN's structures, in the DFT code (108 atoms): 3,940 s on 16 vCPUs (Intel Xeon).", "PBEsol single points on r²SCAN's structures, in the DFT code, 2 runs (108 atoms): 58 to 66 s each on one H100.", "RPBE search for the perfect crystal's volume, in the DFT code (1 atoms): 4 s on 8 vCPUs (AMD EPYC).", "RPBE single points on r²SCAN's structures, in the DFT code (108 atoms): 1,324 s on 16 vCPUs (AMD EPYC 9755).", "RPBE single points on r²SCAN's structures, in the DFT code, 2 runs (108 atoms): 33 to 34 s each on one H100."]}